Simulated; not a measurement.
{"material": "P-4m2 CdZnTe₂(100) [zincblende (110)] on I-42d AgInTe₂(110)", "family": "junctions of semiconductors and insulators", "design": {"substrate": "AgInTe2", "film": "CdZnTe2", "fit": 1}, "method": "One abrupt interface between two stoichiometric slabs in vacuum, at 0 K, with the film strained to the substrate. Indices are on the axes of each space group's standard setting. Each crystal was relaxed beforehand in r²SCAN+rVV10 in VASP. The learned potential PET-MAD ranked its faces and endings, and with D3 chose the arrangement, and but for magnetic metals and some other magnets set the film's thinning and inner displacements and each slab's far face, which DFT holds as they are. r²SCAN+rVV10 in our DFT code (PAW, 480 eV, dipole correction) relaxed up to 6 Å on each side of the interface, and the same atoms of each slab alone, for up to three pairs of endings. The values are those of the pair with the highest work of separation less the cost of its two cuts, which is the potential's less what the bare slabs gain in DFT. Band edges are those of the unstrained bulk crystals in HSE06, plus any spin–orbit shift from r²SCAN in VASP, lined up by the atoms' potentials in each slab's middle, and followed to the interface along any field there.", "check_against_measurements": {"summary": "The valence offsets were compared with published measurements on 103 pairs, whatever face was measured, and the conduction offsets on 40, many of them derived from measured gaps. They were 0.91 and 0.93 eV off (root mean square). Half of the valence offsets were within 0.38 eV, but 19 missed by over 1 eV, and the worst by 3.9 eV. Sorted afterwards, those with a face that is said to be made neutral by a partly filled plane, or with a warning of a field, did no better than predicting no change, and those with a gap of over 6 eV were about 1.2 eV off. The work and the dipole are unchecked. About a fifth of the library was added after this comparison: most of its magnets, ordered alloys and semimetals, every crystal of over 24 atoms, and those with Pr, Nd or a noble gas.", "properties": {"valence offset": {"bar": "missed, with a mean error in a change of 0.92 eV, against a bar of 0.35 and 1.76 for predicting no change", "least_change_taken_as_resolved": "0.95 eV"}, "conduction offset": {"bar": "missed, with a mean error in a change of 0.70 eV, against a bar of 0.35 and 1.42 for predicting no change", "least_change_taken_as_resolved": "0.95 eV"}}}, "known_limit": "Our DFT code often warns that a k-mesh, which is shifted off Γ, lacks the crystal's symmetry. For 107 bulk crystals with that warning, the HSE06 gaps were within 0.1 eV of VASP's. Its effect on the slabs is untested.", "warnings": ["Under this face, CdZnTe₂'s ordered cell has planes with unlike shares of Cd and Zn, where a random alloy's are alike. So its bare levels and the values belong to this ordering and ending, and needn't be the alloy's.", "CdZnTe₂ is a small ordered cell, which stands for a crystal whose mixed atoms are usually disordered. Its gap and band edges may differ from a random one's by a few tenths of an eV.", "Nothing tests how far the two crystals would react in time, or whether this interface could be grown. Other faces, endings or oxygen contents can give very different values."], "substrate": {"formula": "AgInTe2", "space_group": "I-42d", "lattice_lengths_A": [6.496, 6.496, 12.691], "face": "(110)", "cells_in_the_ending": 1, "outer_planes_before_relaxing": "AgInTe₂, AgInTe₂ at 2.3 Å", "on_the_relaxed_bare_face": "each element's outermost atom lies at a depth of 0.0 Å for Te, 1.2 Å for In and 1.2 Å for Ag", "hse06_gap_eV": 0.8, "r2scan_rvv10_gap_without_spin_orbit_coupling_eV": 0.55, "spin_orbit_coupling_included": true, "bare_ionisation_energy_eV": 5.24, "bare_electron_affinity_eV": 4.44}, "film": {"formula": "CdZnTe2", "space_group": "P-4m2", "lattice_lengths_A": [4.431, 4.431, 6.381], "face": "(100)", "cells_in_the_ending": 1, "outer_planes_before_relaxing": "ZnTe, CdTe at 2.2 Å", "on_the_relaxed_bare_face": "each element's outermost atom lies at a depth of 0.0 Å for Te, 0.8 Å for Zn and 2.3 Å for Cd", "note": "The lattice lengths are the unstrained crystal's, and the bare levels the strained film's.", "hse06_gap_eV": 1.53, "r2scan_rvv10_gap_without_spin_orbit_coupling_eV": 1.36, "spin_orbit_coupling_included": true, "bare_ionisation_energy_eV": 5.44, "bare_electron_affinity_eV": 3.91}, "fit": "2 cells of CdZnTe₂(100) on 1 of AgInTe₂(110), with [01-1] along [1-11], in 58.3 Å² and 80 atoms; the film is strained by +3.7% and −0.5% in the plane and −0.7% along its normal", "values": {"valence_offset_eV": -0.18, "conduction_offset_eV": 0.56, "work_of_separation_J_per_m2": 0.78, "shortest_distance_across_A": 2.62, "interface_dipole_eV": 0.02, "alignment": "straddling (type I), with the lower conduction edge in AgInTe₂ and the higher valence edge in AgInTe₂"}, "standard_errors": {}, "definitions": {"valence_offset_eV": "The film's valence edge less the substrate's.", "conduction_offset_eV": "The film's conduction edge less the substrate's.", "work_of_separation_J_per_m2": "The energy to part the interface into two relaxed slabs, with the film still strained.", "shortest_distance_across_A": "The shortest distance between an atom of the substrate and one of the film.", "interface_dipole_eV": "How far joining raises the film's levels against the substrate's, from where a common vacuum level puts them."}, "search": ["the learned potential PET-MAD, with D3's dispersion, relaxed 32 placings of 2 pairs of endings, and has a work of separation of 0.82 J/m² for this one", "AgInTe₂ ends, before relaxing and in one cell of its face, in AgInTe₂, AgInTe₂ at 2.3 Å", "CdZnTe₂ ends, before relaxing and in one cell of its face, in ZnTe, CdTe at 2.2 Å", "CdZnTe₂'s indices are on its ordered cell's axes, and its (100) is the (110) face of its parent zincblende"], "other_endings": ["in the same DFT with CdZnTe₂ ending in CdTe, ZnTe at 2.2 Å, which ranks 0.03 J/m² behind: valence offset −0.15 eV, conduction offset +0.58 eV, dipole −0.09 eV and work of separation 0.75 J/m², with a bare ionisation energy of 5.30 eV for CdZnTe₂ and Te–Ag nearest across (its joined cell's furthest atom, of In, moved 0.14 Å)"], "bonding": "shortest distance across 2.62 Å (Zn–Te, the film's atom first); contacts within 1.17 times their covalent radii and 0.7 Å of both atoms' shortest: Zn–Te 3.4 per nm² at 2.62–2.69 Å, Te–Ag 1.7 per nm² at 2.76 Å, Te–In 1.7 per nm² at 2.84 Å", "structure": {"cell_A": [[7.834, 0.0, 0.0], [-2.446, 7.442, 0.0], [0.0, 0.0, 57.6]], "symbols": "Te Ag In Te Te Ag In Te Te Ag In Te Te Ag In Te Te Ag In Te Te Ag In Te Te Ag In Te Te Ag In Te Te Ag In Te Te Ag In Te Cd Te Zn Te Cd Te Zn Te Cd Te Zn Te Cd Te Zn Te Cd Te Zn Te Cd Te Zn Te Cd Te Zn Te Cd Te Zn Te Cd Te Zn Te Cd Te Zn Te", "substrate_atoms": 40, "positions_from_the_learned_potential_A": [[3.86, 2.85, 7.7], [3.36, 0.16, 8.45], [6.21, 4.16, 8.4], [-1.25, 6.55, 7.2], [2.86, 6.51, 10.03], [-2.17, 7.15, 9.72], [2.59, 3.72, 10.02], [0.02, 2.61, 10.03], [-1.17, 6.5, 12.25], [-1.22, 3.72, 12.27], [3.92, 0.0, 12.27], [3.99, 2.81, 12.29], [0.07, 2.81, 14.55], [2.69, 3.72, 14.57], [0.0, 0.0, 14.57], [2.74, 6.5, 14.59], [3.97, 2.77, 16.85], [3.92, 0.0, 16.87], [-1.22, 3.72, 16.87], [-1.15, 6.53, 16.89], [2.77, 6.53, 19.14], [0.0, 0.0, 19.16], [2.69, 3.72, 19.16], [0.05, 2.77, 19.18], [-1.17, 6.5, 21.44], [-1.22, 3.72, 21.46], [3.92, 0.0, 21.46], [3.99, 2.81, 21.48], [0.07, 2.81, 23.74], [2.69, 3.72, 23.76], [0.0, 0.0, 23.76], [2.74, 6.5, 23.78], [3.97, 2.76, 26.03], [1.52, 7.41, 26.1], [6.6, 3.73, 26.04], [-1.12, 6.53, 26.04], [2.76, 6.54, 28.4], [5.38, 7.39, 28.32], [2.74, 3.78, 28.33], [0.08, 2.75, 28.38], [2.34, 3.94, 49.71], [2.56, 6.61, 50.4], [1.52, 7.37, 48.12], [4.16, 2.62, 48.09], [2.72, 3.66, 45.89], [2.71, 6.5, 45.89], [1.51, 7.38, 43.69], [4.15, 2.63, 43.69], [2.72, 3.66, 41.49], [2.71, 6.5, 41.48], [1.51, 7.38, 39.28], [4.15, 2.63, 39.28], [2.72, 3.66, 37.08], [2.71, 6.5, 37.08], [1.49, 7.39, 34.91], [4.15, 2.63, 34.87], [2.7, 3.69, 32.7], [2.72, 6.52, 32.73], [1.46, 7.29, 30.54], [4.16, 2.61, 30.49], [7.48, 0.22, 49.71], [-0.13, 2.89, 50.4], [-1.17, 3.65, 48.12], [-0.98, 6.34, 48.09], [-2.42, 7.38, 45.89], [0.02, 2.78, 45.89], [-1.19, 3.66, 43.69], [-0.99, 6.35, 43.69], [-2.42, 7.38, 41.49], [0.02, 2.78, 41.48], [-1.19, 3.66, 39.28], [-0.99, 6.35, 39.28], [-2.42, 7.38, 37.08], [0.02, 2.78, 37.08], [-1.19, 3.67, 34.89], [-1.0, 6.35, 34.89], [-2.41, 7.37, 32.67], [0.02, 2.77, 32.7], [-1.17, 3.75, 30.54], [-1.02, 6.39, 30.46]], "relaxed_positions_A": [[3.86, 2.85, 7.7], [3.36, 0.16, 8.45], [6.21, 4.16, 8.4], [-1.25, 6.55, 7.2], [2.86, 6.51, 10.03], [-2.17, 7.15, 9.72], [2.59, 3.72, 10.02], [0.02, 2.61, 10.03], [-1.17, 6.5, 12.25], [-1.22, 3.72, 12.27], [3.92, 0.0, 12.27], [3.99, 2.81, 12.29], [0.07, 2.81, 14.55], [2.69, 3.72, 14.57], [0.0, 0.0, 14.57], [2.74, 6.5, 14.59], [3.97, 2.77, 16.85], [3.92, 0.0, 16.87], [-1.22, 3.72, 16.87], [-1.15, 6.53, 16.89], [2.77, 6.53, 19.14], [0.0, 0.0, 19.16], [2.69, 3.72, 19.16], [0.05, 2.77, 19.18], [-1.17, 6.5, 21.44], [-1.22, 3.72, 21.46], [3.92, 0.0, 21.46], [3.99, 2.81, 21.48], [0.07, 2.81, 23.74], [2.69, 3.72, 23.76], [0.0, 0.0, 23.76], [2.74, 6.5, 23.78], [3.97, 2.76, 26.03], [1.52, 7.41, 26.1], [6.6, 3.73, 26.04], [-1.12, 6.53, 26.04], [2.76, 6.54, 28.4], [5.38, 7.39, 28.32], [2.74, 3.78, 28.33], [0.08, 2.75, 28.38], [2.34, 3.94, 49.71], [2.56, 6.61, 50.4], [1.52, 7.37, 48.12], [4.16, 2.62, 48.09], [2.72, 3.66, 45.89], [2.71, 6.5, 45.89], [1.51, 7.38, 43.69], [4.15, 2.63, 43.69], [2.72, 3.66, 41.49], [2.71, 6.5, 41.48], [1.51, 7.38, 39.28], [4.15, 2.63, 39.28], [2.72, 3.66, 37.08], [2.71, 6.5, 37.08], [1.49, 7.39, 34.91], [4.15, 2.63, 34.87], [2.7, 3.69, 32.7], [2.72, 6.52, 32.73], [1.46, 7.29, 30.54], [4.16, 2.61, 30.49], [7.48, 0.22, 49.71], [-0.13, 2.89, 50.4], [-1.17, 3.65, 48.12], [-0.98, 6.34, 48.09], [-2.42, 7.38, 45.89], [0.02, 2.78, 45.89], [-1.19, 3.66, 43.69], [-0.99, 6.35, 43.69], [-2.42, 7.38, 41.49], [0.02, 2.78, 41.48], [-1.19, 3.66, 39.28], [-0.99, 6.35, 39.28], [-2.42, 7.38, 37.08], [0.02, 2.78, 37.08], [-1.19, 3.67, 34.89], [-1.0, 6.35, 34.89], [-2.41, 7.37, 32.67], [0.02, 2.77, 32.7], [-1.17, 3.75, 30.54], [-1.02, 6.39, 30.46]], "largest_force_eV_per_A": 0.074}, "run_times": ["structure search with the learned potential PET-MAD and D3 (80 atoms): 136 s on 16 vCPUs (AMD EPYC).", "r²SCAN+rVV10 potentials and edges of a bulk crystal in our DFT code, 2 runs (4 to 8 atoms): 5 to 6 s each on 16 vCPUs (AMD EPYC).", "HSE06 band edges of a bulk crystal in our DFT code, 2 runs (4 to 8 atoms): 8 to 16 s each on 16 vCPUs (AMD EPYC).", "r²SCAN+rVV10 relaxation of a slab in our DFT code, 5 runs (40 to 80 atoms): 19 to 69 s each on 16 vCPUs (AMD EPYC).", "r²SCAN+rVV10 single point of a slab in our DFT code, 5 runs (40 to 80 atoms): 40 to 170 s each on 16 vCPUs (AMD EPYC, Intel Xeon)."]}